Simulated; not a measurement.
{"formula": "TaTe2Br2", "space_group": "C2/m", "property": "band gap", "method": {"name": "HSE06, without phonons or spin–orbit coupling, but for the values that name the coupling", "program": "dft", "known_error": "We have no test on such crystals, and in our tests on other compounds of early transition metals HSE06 was usually wider than the measured gap, mostly an edge of absorption, by 0.4 to 1.0 eV."}, "notes": ["HSE06's band edges were sought on its k-mesh, at points where the ground state's bands lie at or near their edges, and where its own levels pointed to a narrower gap. So a place that symmetry doesn't fix is usually taken from those bands, and is only rough.", "The change that spin–orbit coupling makes to the gap is from HSE06 made self-consistent with it.", "Coordinates of k are in the reciprocal axes of the conventional cell."], "caution": "The crystal's structure or ground state is in some doubt; see the notes after the results.", "structure": {"cell": {"a": 6.786, "b": 12.194, "c": 7.68, "beta": 113.64}, "sites": [["Ta", "4g", 0, 0.1257, 0], ["Te", "4i", 0.1366, 0, 0.3397], ["Te", "4i", 0.3802, 0, 0.1407], ["Br", "8j", 0.2141, 0.2151, 0.7848]], "relaxed_in": "r²SCAN+rVV10", "starting_structure": "a guess, made by putting other elements into a structure that a learned potential had relaxed, and scaling its cell"}, "values": {"band_gap_eV": 0.46, "gap_type": "indirect", "valence_top_at": "zone-boundary point k = (0, 1, 0.5)", "conduction_bottom_at": "near k = (0.49, 0.02, −0.47)", "least_direct_gap_eV": 0.64, "least_direct_gap_at": "near k = (0.21, 0.88, 0.3)", "band_gap_with_spin_orbit_eV": 0.48, "least_direct_gap_with_spin_orbit_eV": 0.67}, "ground_state": {"method": "r²SCAN+rVV10", "program": "dft", "energy_above_hull_meV_per_atom": 87, "band_gap_eV": 0.0, "band_gap_with_spin_orbit_eV": 0.0, "magnetic_order": "none"}, "notes_on_the_results": {"notes": ["The remaining notes are on the crystal's structure and ground state.", "The ground state's bands, in r²SCAN+rVV10, touch or overlap only slightly, and that functional can close a real gap."]}, "run_times": {"this_property": ["HSE06 single point with band energies, 9 runs (10 atoms): from 23 s (20 k-points, bands at 14 k-points) to 57 s (4×4×4 k-mesh, bands at 16 k-points) on 16 vCPUs (Intel Xeon), summing to 5.5 min.", "HSE06 single point, 3 runs (10 atoms): from 14 s (20 k-points) to 30 s (4×4×4 k-mesh) on 16 vCPUs (Intel Xeon), summing to 63 s.", "HSE06+SOC single point with band energies, 3 runs (10 atoms, 36 k-points): from 2.1 min (bands at 3 k-points) to 3.9 min (bands at 14 k-points) on 32 vCPUs (Intel Xeon), summing to 9.7 min.", "Together these used 6.9 vCPU-hours."]}}